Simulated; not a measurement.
{"series": "Local modes of v_Se–H_i in zinc-blende ZnSe, by charge", "what_changes": "the charge", "about": "These values are gathered from the members' own records, and the series may have further members that aren't given here. A pair of members is compared in the methods that have both. The methods disagree on it if two put it in opposite orders, each by more than any stated margin, and it's otherwise too close to tell if one is within that margin. Signs are counted likewise. A percentage is null where the mean size is within the margin. Agreement between methods doesn't show that they're right.", "quantities": [{"quantity": "the harmonic wavenumber of the highest local vibrational mode of the defect's light atoms and their neighbours, in cm⁻¹", "methods_and_checks": ["Plane-wave PAW DFT in VASP, by finite displacements, in cells of 64 to 224 sites. Each method relaxes the defect itself, on one fixed lattice. A mode counts as local only outside the host's phonon bands, so a defect with none may still vibrate faster than one whose mode lies in a gap between them. Another method's value is for the mode that is highest in r²SCAN, though it may not be that method's own highest. It's r²SCAN's value times their ratio, which may be from a smaller cell or fewer k-points. A small v is a vacancy. For modes of H, r²SCAN passed a check against 43 measured lines, mostly stretches, in Si, Ge, III–V and II–VI compounds and oxides. Taking the anharmonic fundamental where one is given, it was 3.3% off on average and 12% at worst, and its changes between defects in one host were 15% off, with the right sign in all 61 that were over 3%. Ten of those stretches have only a harmonic value, which was 5% too high on average. With the same anharmonic shifts, HSE06 was about 4% off (mostly too high), PBEsol 6% (mostly too low) and RPBE 3%."], "members": [{"member": "-1", "note": "In r²SCAN it lies 463% above the host's phonon bands. The light atom with the largest share is H (100%), which is nearest to Zn at 1.72 Å and Zn at 1.72 Å.", "r²SCAN": 1398.0, "HSE06": 1413.0, "PBEsol": 1354.0, "RPBE": 1489.0}, {"member": "+1", "note": "In r²SCAN it lies 363% above the host's phonon bands. The light atom with the largest share is H (100%), which is nearest to Zn at 1.78 Å and Zn at 1.78 Å.", "r²SCAN": 1150.0, "HSE06": 1169.0, "PBEsol": 1152.0, "RPBE": 1180.0}], "agreement": {"margin": 10.0, "all methods": {"on_each_member's_sign": {"agree": 2, "disagree": 0}, "on_each_pair's_order": {"agree": 1, "disagree": 0}}, "HSE06 against r²SCAN": {"on_each_member's_sign": {"agree": 2, "disagree": 0}, "on_each_pair's_order": {"agree": 1, "disagree": 0}, "mean_difference": 17.0, "mean_absolute_difference_as_percent_of_the_mean_size": 1.3, "mean_absolute_difference_in_changes_between_members_as_percent_of_their_mean_size": 1.6}, "PBEsol against r²SCAN": {"on_each_member's_sign": {"agree": 2, "disagree": 0}, "on_each_pair's_order": {"agree": 1, "disagree": 0}, "mean_difference": -21.0, "mean_absolute_difference_as_percent_of_the_mean_size": 1.8, "mean_absolute_difference_in_changes_between_members_as_percent_of_their_mean_size": 18.5}, "RPBE against r²SCAN": {"on_each_member's_sign": {"agree": 2, "disagree": 0}, "on_each_pair's_order": {"agree": 1, "disagree": 0}, "mean_difference": 60.5, "mean_absolute_difference_as_percent_of_the_mean_size": 4.7, "mean_absolute_difference_in_changes_between_members_as_percent_of_their_mean_size": 24.6}}}]}